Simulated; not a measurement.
{"material": "Pnma Cr₃C₂(001) on Cmc2₁ Rb₂Se₃(010)", "family": "metals on semiconductors and insulators", "design": {"substrate": "Rb2Se3", "film": "Cr3C2", "fit": 1}, "method": "One abrupt interface between two stoichiometric slabs in vacuum, at 0 K, with the film strained to the substrate. Indices are on the axes of each space group's standard setting. Each crystal was relaxed beforehand in r²SCAN+rVV10 in VASP. The learned potential PET-MAD ranked its faces and endings, and with D3 chose the arrangement, and but for magnetic metals and some other magnets set the film's thinning and inner displacements and each slab's far face, which DFT holds as they are. r²SCAN+rVV10 in our DFT code (PAW, 480 eV, dipole correction) relaxed up to 6 Å on each side of the interface, and the same atoms of each slab alone, for up to three pairs of endings. The values are those of the pair with the highest work of separation less the cost of its two cuts, which is the potential's less what the bare slabs gain in DFT. Band edges are those of the unstrained bulk crystals in HSE06, plus any spin–orbit shift from r²SCAN in VASP, lined up by the atoms' potentials in each slab's middle, and followed to the interface along any field there.", "check_against_measurements": {"summary": "The barriers were compared with published measurements on 249 pairs, whatever face was measured and with a pair's two barriers related by its measured gap, and were 0.45 eV off for electrons and 0.53 for holes (root mean square), with the largest misses on wide gaps. Their differences between two substrates under one metal beat predicting none, though for electrons only narrowly without the gaps of over 5 eV, but those between two metals on one substrate didn't: they were 0.44 eV off against 0.38, though 70% of those measured at 0.2 eV or more had the right sign. The works were compared with those of 62 pairs, mostly from liquid drops on ceramics or glass and then raised by 28% (the median by which the solid metals' calculated surface energies exceed their liquids' measured surface tensions), and were 0.76 J/m² too high on average, most of all on nitrides, SiC and diamond, and their differences were worse than predicting none (1.04 against 0.54 J/m²). The dipole is unchecked. Where two metals' barriers were calculated to differ by 0.65 eV or more, the measured difference was typically a third of that, so a ranking of metals is the calculation's, and may not hold in real contacts. The 25 electron barriers that were calculated at 0.6 eV or less, with 1.5 eV or more for holes, were 0.5 eV too low on average. About a fifth of the library was added after this comparison: most of its magnets, ordered alloys and semimetals, every crystal of over 24 atoms, and those with Pr, Nd or a noble gas. Eleven electron barriers with those metals, seven of them Cr's, were then 0.77 eV off, or 0.43 without Cr on BN, which was 2.2 eV too low. Three more were stopped unfinished.", "properties": {"electron barrier": {"bar": "missed, with an error in a change of substrate of 0.63 eV, against a bar of 0.40 and 1.31 for predicting no change", "least_change_taken_as_resolved": "0.65 eV"}, "hole barrier": {"bar": "missed, with an error in a change of substrate of 0.80 eV, against a bar of 0.40 and 1.71 for predicting no change", "least_change_taken_as_resolved": "0.8 eV"}}, "failed": {"a barrier's change between two metals on one substrate": "an error of 0.44 eV, against a bar of 0.40 and 0.38 for predicting no change", "work of separation": "an error in a change of 1.04 J/m², against a bar of 0.45 and 0.54 for predicting no change"}}, "known_limit": "Against measurements of liquid metals on crystals with a gap, this method's works of separation did worse than predicting no change. They are those of ideal, clean faces, and can be many times the measured ones, above all on diamond, SiC and nitrides.", "warnings": ["Cr₃C₂ is taken to have no magnetic order, and so has no spin here, whether or not r²SCAN would give it a moment.", "Nothing tests how far the two crystals would react in time, or whether this interface could be grown. Other faces, endings or oxygen contents can give very different values."], "caution": "Some of these results are doubtful; see the notes after them.", "substrate": {"formula": "Rb2Se3", "space_group": "Cmc2_1", "lattice_lengths_A": [7.808, 10.818, 7.88], "face": "(010)", "cells_in_the_ending": 1, "outer_planes_before_relaxing": "Rb₂, Se₂ at 0.9 Å, Se at 1.5 Å, Se at 2.3 Å", "on_the_relaxed_bare_face": "each element's outermost atom lies at a depth of 0.0 Å for Rb and 0.7 Å for Se", "hse06_gap_eV": 1.54, "r2scan_rvv10_gap_without_spin_orbit_coupling_eV": 0.94, "spin_orbit_coupling_included": true, "bare_ionisation_energy_eV": 3.6, "bare_electron_affinity_eV": 2.06}, "film": {"formula": "Cr3C2", "space_group": "Pnma", "lattice_lengths_A": [5.432, 2.79, 11.383], "face": "(001)", "cells_in_the_ending": 1, "outer_planes_before_relaxing": "Cr, CrC at 0.4 Å, CrC at 1.8 Å, Cr at 2.2 Å", "on_the_relaxed_bare_face": "each element's outermost atom lies at a depth of 0.0 Å for Cr and 0.4 Å for C", "note": "The lattice lengths are the unstrained crystal's, and the bare levels the strained film's.", "bare_work_function_eV": 4.74}, "fit": "4 cells of Cr₃C₂(001) on 1 of Rb₂Se₃(010), with [120] along [100], in 61.5 Å² and 130 atoms; the film is strained by +2.2% and −0.7% in the plane and −0.4% along its normal", "values": {"electron_barrier_eV": 0.39, "hole_barrier_eV": 1.15, "work_of_separation_J_per_m2": 1.78, "shortest_distance_across_A": 2.37, "interface_dipole_eV": 2.29}, "standard_errors": {}, "definitions": {"electron_barrier_eV": "The substrate's conduction edge less the Fermi level.", "hole_barrier_eV": "The Fermi level less the substrate's valence edge.", "work_of_separation_J_per_m2": "The energy to part the interface into two relaxed slabs, with the film still strained.", "shortest_distance_across_A": "The shortest distance between an atom of the substrate and one of the film.", "interface_dipole_eV": "How far joining raises the film's levels against the substrate's, from where a common vacuum level puts them."}, "search": ["the learned potential PET-MAD, with D3's dispersion, relaxed 32 placings of 2 pairs of endings, and has a work of separation of 1.73 J/m² for this one", "Rb₂Se₃ ends, before relaxing and in one cell of its face, in Rb₂, Se₂ at 0.9 Å, Se at 1.5 Å, Se at 2.3 Å", "Cr₃C₂ ends, before relaxing and in one cell of its face, in Cr, CrC at 0.4 Å, CrC at 1.8 Å, Cr at 2.2 Å"], "other_endings": ["in the same DFT with Cr₃C₂ ending in CrC, CrC at 0.9 Å, Cr at 2.3 Å, CrC at 2.7 Å, which ranks 0.97 J/m² behind: electron barrier 0.19 eV, hole barrier 1.35 eV, dipole +1.96 eV and work of separation 0.79 J/m², with a bare work function of 4.21 eV for Cr₃C₂ and Cr–Se nearest across (its joined cell's furthest atom, of Se, moved 1.30 Å; less sure, for charge in r²SCAN's own bands and a rearranged joined cell)"], "bonding": "shortest distance across 2.37 Å (Cr–Se, the film's atom first); contacts within 1.17 times their covalent radii and 0.7 Å of both atoms' shortest: Cr–Se 9.8 per nm² at 2.37–2.51 Å, Cr–Rb 3.3 per nm² at 3.71–3.84 Å", "structure": {"cell_A": [[7.808, 0.0, 0.0], [0.0, 7.88, 0.0], [0.0, 0.0, 51.2]], "symbols": "Rb Rb Se Se Se Se Se Se Rb Rb Rb Rb Se Se Se Se Se Se Rb Rb Rb Rb Se Se Se Se Se Se Rb Rb Rb Rb Se Se Se Se Se Se Rb Rb Rb Rb Se Se Se Se Se Se Rb Rb C Cr Cr C Cr Cr C C Cr Cr C Cr Cr C Cr Cr C C Cr Cr C Cr Cr C Cr Cr C C Cr Cr C Cr Cr C Cr Cr C C Cr Cr C Cr Cr C Cr Cr C C Cr Cr C Cr Cr C Cr Cr C C Cr Cr C Cr Cr C Cr Cr C C Cr Cr C Cr Cr C Cr Cr C C Cr Cr", "substrate_atoms": 50, "positions_from_the_learned_potential_A": [[3.9, 7.72, 6.67], [7.8, 2.42, 6.76], [5.92, 5.15, 7.41], [1.89, 5.15, 7.41], [0.0, 6.53, 7.88], [3.9, 2.62, 8.75], [5.79, 1.23, 9.26], [2.01, 1.23, 9.25], [3.9, 6.13, 10.04], [7.8, 3.98, 10.24], [0.0, 0.0, 11.91], [3.9, 2.22, 12.13], [2.03, 5.16, 12.84], [5.77, 5.16, 12.84], [3.9, 6.56, 13.37], [0.0, 2.62, 14.18], [1.87, 1.22, 14.71], [5.94, 1.22, 14.71], [0.0, 6.16, 15.42], [3.9, 3.94, 15.64], [3.9, 0.0, 17.32], [0.0, 2.22, 17.54], [5.94, 5.16, 18.25], [1.87, 5.16, 18.25], [0.0, 6.56, 18.78], [3.9, 2.62, 19.59], [5.77, 1.22, 20.12], [2.03, 1.22, 20.12], [3.9, 6.16, 20.83], [0.0, 3.94, 21.05], [0.0, 0.0, 22.73], [3.9, 2.22, 22.95], [2.03, 5.16, 23.66], [5.77, 5.16, 23.66], [3.9, 6.56, 24.18], [0.0, 2.62, 25.0], [1.87, 1.22, 25.53], [5.94, 1.22, 25.53], [0.0, 6.16, 26.24], [3.9, 3.94, 26.45], [3.92, 7.77, 27.98], [7.78, 2.15, 28.35], [5.91, 5.14, 29.05], [1.89, 5.14, 29.14], [7.78, 6.5, 29.64], [5.46, 1.26, 30.69], [6.43, 0.76, 33.0], [3.04, 3.16, 33.1], [3.98, 6.25, 31.66], [7.59, 3.8, 31.78], [2.44, 2.54, 44.53], [2.45, 0.59, 44.35], [4.31, 2.46, 44.0], [0.49, 0.58, 43.85], [2.22, 2.32, 42.43], [1.71, 7.72, 42.26], [4.19, 2.34, 42.02], [1.14, 1.23, 40.9], [3.61, 3.72, 40.67], [3.08, 1.21, 40.3], [4.72, 2.86, 39.14], [0.93, 1.02, 38.88], [2.9, 3.01, 38.36], [2.78, 0.9, 38.12], [5.04, 3.2, 36.9], [1.68, 1.75, 36.57], [3.1, 3.21, 36.34], [2.21, 0.33, 35.28], [3.58, 1.84, 35.03], [0.31, 0.36, 34.85], [0.49, 4.51, 44.53], [0.49, 2.56, 44.35], [2.36, 4.43, 44.0], [6.35, 2.55, 43.85], [0.27, 4.29, 42.43], [7.57, 1.81, 42.26], [2.24, 4.31, 42.02], [7.0, 3.2, 40.9], [1.66, 5.69, 40.67], [1.13, 3.18, 40.3], [2.77, 4.84, 39.15], [6.78, 2.99, 38.87], [0.94, 4.97, 38.36], [0.82, 2.87, 38.13], [3.09, 5.18, 36.92], [7.52, 3.74, 36.54], [1.12, 5.15, 36.34], [0.26, 2.29, 35.35], [1.73, 3.75, 35.05], [6.2, 2.3, 34.84], [6.34, 6.49, 44.53], [6.35, 4.53, 44.35], [0.41, 6.4, 44.0], [4.39, 4.52, 43.85], [6.12, 6.26, 42.43], [5.62, 3.78, 42.26], [0.29, 6.28, 42.02], [5.05, 5.18, 40.9], [7.51, 7.66, 40.67], [6.99, 5.16, 40.3], [0.81, 6.8, 39.14], [4.84, 4.96, 38.87], [6.79, 6.94, 38.35], [6.67, 4.84, 38.11], [1.14, 7.14, 36.92], [5.58, 5.69, 36.52], [6.99, 7.14, 36.28], [6.09, 4.23, 35.28], [7.6, 5.73, 35.07], [4.18, 4.34, 34.85], [4.39, 0.57, 44.53], [4.4, 6.5, 44.35], [6.26, 0.49, 44.0], [2.44, 6.49, 43.85], [4.17, 0.35, 42.43], [3.66, 5.75, 42.26], [6.14, 0.37, 42.02], [3.09, 7.15, 40.9], [5.56, 1.75, 40.67], [5.03, 7.13, 40.3], [6.66, 0.89, 39.14], [2.89, 6.93, 38.88], [4.85, 1.03, 38.33], [4.72, 6.81, 38.1], [6.98, 1.22, 36.9], [3.63, 7.68, 36.52], [5.04, 1.23, 36.23], [4.15, 6.25, 35.25], [5.59, 7.68, 35.01], [2.17, 6.26, 34.95]], "relaxed_positions_A": [[3.9, 7.72, 6.67], [7.8, 2.42, 6.76], [5.92, 5.15, 7.41], [1.89, 5.15, 7.41], [0.0, 6.53, 7.88], [3.9, 2.62, 8.75], [5.79, 1.23, 9.26], [2.01, 1.23, 9.25], [3.9, 6.13, 10.04], [7.8, 3.98, 10.24], [0.0, 0.0, 11.91], [3.9, 2.22, 12.13], [2.03, 5.16, 12.84], [5.77, 5.16, 12.84], [3.9, 6.56, 13.37], [0.0, 2.62, 14.18], [1.87, 1.22, 14.71], [5.94, 1.22, 14.71], [0.0, 6.16, 15.42], [3.9, 3.94, 15.64], [3.9, 0.0, 17.32], [0.0, 2.22, 17.54], [5.94, 5.16, 18.25], [1.87, 5.16, 18.25], [0.0, 6.56, 18.78], [3.9, 2.62, 19.59], [5.77, 1.22, 20.12], [2.03, 1.22, 20.12], [3.9, 6.16, 20.83], [0.0, 3.94, 21.05], [0.0, 0.0, 22.73], [3.9, 2.22, 22.95], [2.03, 5.16, 23.66], [5.77, 5.16, 23.66], [3.9, 6.56, 24.18], [0.0, 2.62, 25.0], [1.87, 1.22, 25.53], [5.94, 1.22, 25.53], [0.0, 6.16, 26.24], [3.9, 3.94, 26.45], [3.92, 7.75, 27.95], [7.82, 2.21, 28.36], [5.87, 5.15, 29.01], [1.82, 5.23, 29.12], [7.67, 6.59, 29.59], [5.48, 1.26, 30.55], [6.41, 0.69, 33.06], [3.03, 3.12, 33.11], [3.9, 6.37, 31.66], [7.51, 3.84, 31.74], [2.45, 2.5, 44.55], [2.46, 0.54, 44.37], [4.32, 2.41, 44.02], [0.5, 0.54, 43.87], [2.23, 2.28, 42.45], [1.72, 7.68, 42.28], [4.2, 2.29, 42.04], [1.15, 1.19, 40.92], [3.62, 3.67, 40.69], [3.09, 1.17, 40.32], [4.74, 2.84, 39.16], [0.95, 0.99, 38.89], [2.92, 2.97, 38.37], [2.8, 0.87, 38.13], [5.04, 3.14, 36.91], [1.7, 1.72, 36.59], [3.1, 3.16, 36.33], [2.17, 0.25, 35.33], [3.61, 1.76, 35.06], [0.27, 0.29, 34.89], [0.5, 4.47, 44.55], [0.51, 2.52, 44.37], [2.37, 4.38, 44.02], [6.36, 2.51, 43.87], [0.28, 4.25, 42.45], [7.58, 1.77, 42.28], [2.25, 4.26, 42.04], [7.01, 3.16, 40.92], [1.67, 5.64, 40.69], [1.14, 3.14, 40.32], [2.8, 4.81, 39.16], [6.81, 2.96, 38.9], [0.97, 4.93, 38.39], [0.85, 2.84, 38.14], [3.1, 5.12, 36.91], [7.54, 3.71, 36.6], [1.14, 5.12, 36.36], [0.24, 2.22, 35.39], [1.7, 3.72, 35.06], [6.2, 2.27, 34.88], [6.35, 6.44, 44.55], [6.36, 4.49, 44.37], [0.42, 6.35, 44.02], [4.41, 4.48, 43.87], [6.13, 6.22, 42.45], [5.63, 3.74, 42.28], [0.3, 6.23, 42.04], [5.06, 5.13, 40.92], [7.52, 7.61, 40.69], [7.0, 5.11, 40.32], [0.84, 6.77, 39.16], [4.86, 4.93, 38.9], [6.81, 6.9, 38.38], [6.69, 4.81, 38.13], [1.15, 7.08, 36.93], [5.6, 5.65, 36.59], [7.0, 7.09, 36.32], [6.1, 4.18, 35.31], [7.59, 5.68, 35.11], [4.19, 4.27, 34.91], [4.4, 0.53, 44.55], [4.41, 6.46, 44.37], [6.27, 0.44, 44.02], [2.45, 6.45, 43.87], [4.18, 0.31, 42.45], [3.68, 5.71, 42.28], [6.15, 0.32, 42.04], [3.1, 7.1, 40.92], [5.57, 1.7, 40.69], [5.05, 7.08, 40.32], [6.69, 0.87, 39.16], [2.91, 6.89, 38.9], [4.87, 1.0, 38.37], [4.74, 6.77, 38.12], [6.98, 1.16, 36.92], [3.64, 7.65, 36.59], [5.06, 1.19, 36.28], [4.15, 6.18, 35.3], [5.59, 7.62, 35.07], [2.19, 6.21, 34.95]], "largest_force_eV_per_A": 0.044}, "notes_on_the_results": {"warnings": ["The joined cell has rearranged, moving an atom of Se in Rb₂Se₃ by 3.1 Å, and another search could end elsewhere.", "The crystals have begun to react or mix, and the values include that. These atoms have lost at least half of their shortest bonds to their own crystal, and are bonded to the other: 1 Se of Rb₂Se₃ (from Se to Cr)."]}, "run_times": ["structure search with the learned potential PET-MAD and D3 (130 atoms): 326 s on 16 vCPUs (AMD EPYC).", "r²SCAN+rVV10 potentials and edges of a bulk crystal in our DFT code (10 atoms): 10 s on 16 vCPUs (AMD EPYC).", "HSE06 band edges of a bulk crystal in our DFT code (10 atoms): 28 s on 16 vCPUs (AMD EPYC).", "r²SCAN+rVV10 relaxation of a slab in our DFT code, 5 runs (50 to 130 atoms): 39 to 738 s each on 16 vCPUs (AMD EPYC, Intel Xeon).", "r²SCAN+rVV10 single point of a slab in our DFT code, 5 runs (50 to 130 atoms): 35 to 342 s each on 16 vCPUs (AMD EPYC, Intel Xeon)."]}